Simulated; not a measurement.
{"property": "ideal tensile strength", "host": "NbC", "host_structure": "rock-salt", "load": "tension along [1 1 1]", "series": ["Ideal strengths of rock-salt NbC", "The ideal strength of rock-salt crystals in tension along [1 1 1]"], "definition": "The crystal is stretched along [1 1 1], which is z, with its atoms and the other five stresses relaxed. The x axis is along [1 -1 0]. The ideal strength is the first peak of the true stress against the engineering strain, along a path that keeps the cell's periodicity and the symmetry that the load leaves. It is an upper bound for a crystal with no defects, and real ones usually fail far below it.", "method": "r²SCAN, PBEsol and RPBE each relaxed the crystal and followed its own path, in VASP 6.6.1 (a patched build), in a cell of 2 atoms with 6,859 k-points and Methfessel–Paxton smearing of 0.2 eV. All values are from plane waves to 600 eV and the PAW datasets Nb_sv_GW and C_GW_new. Stresses were corrected for the basis's Pulay stress. An optimiser of ours relaxed whatever the load's symmetry leaves free, until what was left should change the stress by about 1% or 0.02 GPa, though a point, even the peak, can be some 6% high where the crystal is about to give way. The highest point was then nudged, within that symmetry, and relaxed again more tightly. A fall of under 2% or 0.12 GPa isn't counted as a peak. The peak is the highest calculated point, so its strain can be off by half a step, and its stress can be about 2% low. The runs had no spin, and at the highest stress a start from parallel moments found no lower state. r²SCAN's path was tested near its highest stress, and further back if it was unstable there. The test took the phonons by finite displacements (Phonopy), at the 16 wavevectors of a supercell of 32 atoms with 216 k-points, and long waves in every direction from the elastic constants under that stress. It misses instabilities at other wavevectors, and any that has healed by that strain. Wavevectors are in the conventional cell's reciprocal vectors. There is no spin–orbit coupling, zero-point motion or temperature.", "known_errors": "On the cases calculated so far, the main method missed its check against published measurements, most of them taken from abstracts or at second hand: the limit in tension should be at least the strength of the best whiskers, nanowires and sheets, and was 2.4 times that at the median of 31 axes. But it was over 10% below in 5, mostly fcc metals along [1 1 0], whose measurements are themselves doubtful. Over all, the order was right in 84% of the pairs whose measurements differ by over 30%. In a sample of cases, a finer k-mesh with less smearing moved most peaks by under 1%, but several metals' by up to 7%. Where a curve pauses, the mesh can also decide whether that pause counts as the first peak, and so change the value severalfold. Single points in a second code, our DFT code, on the same structures gave most peak stresses within 2%, and all over 1 GPa within 6%. A metal's first slope is less certain than its peak. ", "peak_stress_GPa": {"r2SCAN": 80.8, "PBEsol": 78.6, "RPBE": 73.0}, "agreement": "The methods span 7.8 GPa, or 10% of their mean size.", "strain_at_the_peak_percent": {"r2SCAN": 32.5, "PBEsol": 35.0, "RPBE": 35.0}, "how_the_path_ends": {"r2SCAN, PBEsol and RPBE": "The stress passes through a smooth peak."}, "earlier_instability": "In r²SCAN the path becomes unstable at about 11.2% strain and 45.9 GPa, which is 57% of its highest stress, by a soft phonon at q = (0, 0.5, -0.5). Beyond that the crystal would leave this path. It may fail there, or turn into a less symmetric form that carries more, which wasn't followed.", "peak_stress_over_modulus_under_this_load_r2SCAN": 0.178, "unstrained_crystal": {"space_group": "Fm-3m (225)", "conventional_cell_to_which_the_indices_refer": {"r2SCAN": {"a_ang": 4.482}, "PBEsol": {"a_ang": 4.451}, "RPBE": {"a_ang": 4.504}}, "modulus_under_this_load_from_the_elastic_constants_r2SCAN_GPa": 454, "the_same_from_a_parabola_through_the_path's_first_three_points_r2SCAN_GPa": 452, "structure_r2SCAN": {"cell_ang": [[-1.585, -0.915, 2.588], [1.585, -0.915, 2.588], [0.0, 1.83, 2.588]], "atoms_ang": ["Nb 0.000 0.000 0.000", "C 0.000 0.000 3.882"]}}, "path_r2SCAN": {"columns": ["strain_percent", "stress_GPa", "energy_meV_per_atom", "volume_change_percent", "strain_along_x_percent", "strain_along_y_percent", "the_Nb–C_bond_that_stretches_most_ang"], "rows": ["0.0 | 0.03 | 0.0 | 0.0 | 0.0 | 0.0 | 2.241", "1.0 | 4.55 | 1.6 | 0.5 | -0.3 | -0.3 | 2.245", "2.5 | 11.3 | 9.9 | 1.3 | -0.6 | -0.6 | 2.251", "5.0 | 22.2 | 38.9 | 2.6 | -1.1 | -1.1 | 2.262", "7.5 | 32.2 | 85.3 | 4.0 | -1.7 | -1.7 | 2.274", "10.0 | 41.6 | 147.9 | 5.3 | -2.1 | -2.1 | 2.287", "12.5 | 50.4 | 225.1 | 6.8 | -2.5 | -2.5 | 2.302", "15.0 | 58.2 | 315.4 | 8.4 | -2.9 | -2.9 | 2.317", "17.5 | 64.9 | 417.0 | 9.8 | -3.3 | -3.3 | 2.332", "20.0 | 70.3 | 527.7 | 11.2 | -3.7 | -3.7 | 2.348", "22.5 | 74.5 | 645.1 | 12.5 | -4.2 | -4.2 | 2.364", "25.0 | 77.5 | 767.0 | 13.6 | -4.7 | -4.7 | 2.379", "27.5 | 79.5 | 891.7 | 14.5 | -5.2 | -5.2 | 2.393", "30.0 | 80.6 | 1017.5 | 15.4 | -5.8 | -5.8 | 2.409", "32.5 | 80.8 | 1142.7 | 16.1 | -6.4 | -6.4 | 2.423", "35.0 | 80.4 | 1265.9 | 16.6 | -7.0 | -7.0 | 2.438", "37.5 | 79.2 | 1386.5 | 17.1 | -7.7 | -7.7 | 2.453", "40.0 | 75.7 | 1501.3 | 16.9 | -8.6 | -8.6 | 2.465"]}, "tests_of_stability_r2SCAN": {"columns": ["strain_percent", "lowest_phonon", "stiffness_of_the_softest_long_wave_GPa"], "rows": ["10.0 | 1.25 THz at q = (0, 0.5, -0.5) | 123.5", "12.5 | 1.29i THz at q = (0, 0.5, -0.5) | 100.4", "15.0 | 2.34i THz at q = (0, 0.5, -0.5) | 71.2", "17.5 | 3.06i THz at q = (0, 0.5, -0.5) | 42.3", "27.5 | 5.82i THz at q = (1, 0, 0) | -47.0"]}, "path_PBEsol_strain_percent_and_stress_GPa": "0.0 0.01; 1.0 4.46; 2.5 11.1; 5.0 21.6; 7.5 31.5; 10.0 40.8; 12.5 49.4; 15.0 56.9; 17.5 63.4; 20.0 68.4; 22.5 71.9; 25.0 74.4; 27.5 76.5; 30.0 77.9; 32.5 78.5; 35.0 78.6; 37.5 77.6; 40.0 75.0", "path_RPBE_strain_percent_and_stress_GPa": "0.0 0.0; 1.0 4.18; 2.5 10.4; 5.0 20.3; 7.5 29.4; 10.0 38.1; 12.5 46.0; 15.0 53.0; 17.5 58.9; 20.0 63.6; 22.5 67.0; 25.0 69.5; 27.5 71.3; 30.0 72.5; 32.5 73.0; 35.0 73.0; 37.5 72.3; 40.0 69.9", "at_the_highest_stress_r2SCAN": {"space_group": "R-3m (166)", "stresses_xx_yy_zz_yz_xz_xy_GPa_tension_positive": [-0.02, -0.02, 80.8, 0.0, 0.0, 0.0], "bonds_in_the_cell_with_their_lengths_unstrained_and_here_ang": ["6 Nb–C: 2.24 to 2.42"], "structure": {"cell_ang": [[-1.483, -0.856, 3.429], [1.483, -0.856, 3.429], [0.0, 1.713, 3.429]], "atoms_ang": ["Nb 0.000 0.000 0.000", "C 0.000 0.000 5.143"]}}, "run_times": ["r²SCAN relaxation of the crystal, in VASP (2 atoms): 243 s on 16 vCPUs (AMD EPYC).", "r²SCAN relaxations along the path, in VASP (2 atoms): 860 s on 16 vCPUs (Intel Xeon).", "r²SCAN single point at the peak, and a trial of moments, in VASP (2 atoms): 250 s on 16 vCPUs (AMD EPYC).", "r²SCAN phonons and stiffness of the unstrained crystal, in VASP (32 atoms): 1,512 s on 32 vCPUs (AMD EPYC).", "r²SCAN phonons and stiffness of the strained crystal, in VASP, 5 runs (32 atoms): 2,482 to 3,430 s each on 32 vCPUs (AMD EPYC, Intel Xeon).", "PBEsol relaxation of the crystal, in VASP (2 atoms): 25 s on 16 vCPUs (AMD EPYC).", "PBEsol relaxations along the path, in VASP (2 atoms): 475 s on 16 vCPUs (AMD EPYC).", "RPBE relaxation of the crystal, in VASP (2 atoms): 37 s on 16 vCPUs (AMD EPYC).", "RPBE relaxations along the path, in VASP (2 atoms): 528 s on 16 vCPUs (AMD EPYC)."]}